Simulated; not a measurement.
{"formula": "YSb3O9", "space_group": "Cmcm", "property": "dielectric response", "method": {"name": "r²SCAN perturbation theory, at 0 K", "program": "dft", "known_error": "In our tests against measurements, in r²SCAN, electronic permittivities of main-group and closed-shell compounds were typically 4% too high (65 crystals), and static ones under 20 were 4% off (85, mostly measured at room temperature)."}, "notes": ["The indices and the reflectance, at normal incidence, hold well below the gap and above the vibrations, and the polarisability is by Clausius and Mossotti's relation. A single permittivity is a mean over directions, and the single index and the reflectance follow from the mean electronic permittivity. The principal indices are listed lowest first, and the birefringence is their spread.", "Tensors have x along a and y in the plane of a and b, and a Born tensor is that of the atom at its site's listed position, with a row for each direction of the field. An element's sites are numbered in the structure's order.", "The listed frequencies are harmonic, at Γ and transverse, with each degenerate set given once. Stability away from Γ wasn't calculated.", "The values leave out spin–orbit coupling.", "The remaining notes are on the crystal's structure and ground state.", "The gap in r²SCAN is typically 20 to 30% too narrow, by our tests."], "values": {"static_permittivity": 14.2, "electronic_permittivity": 3.89, "ionic_permittivity": 10.3, "refractive_index": 1.97, "principal_refractive_indices": [1.943, 1.987, 1.988], "birefringence": 0.045, "reflectance_below_the_gap": 0.107, "electronic_polarisability_Å3_per_formula_unit": 19.3, "static_permittivity_tensor": [[15.6, 0, 0], [0, 13.5, 0], [0, 0, 13.5]], "electronic_permittivity_tensor": [[3.77, 0, 0], [0, 3.95, 0], [0, 0, 3.95]], "born_charges_e": [{"site": "Y", "mean": 4.13, "tensor": [[2.96, 0, 0], [0, 4.07, 0], [0, 0, 5.37]]}, {"site": "Sb1", "mean": 4.86, "tensor": [[4.87, 0, 0], [0, 5.58, -0.73], [0, 0.51, 4.14]]}, {"site": "Sb2", "mean": 4.81, "tensor": [[5.24, 0, 0], [0, 4.59, -0.15], [0, 0.42, 4.6]]}, {"site": "O1", "mean": -2.15, "tensor": [[-1.4, 0, 0], [0, -1.87, 0], [0, 0, -3.18]]}, {"site": "O2", "mean": -1.94, "tensor": [[-1.42, 0, 0], [0, -2.87, -0.62], [0, -0.52, -1.54]]}, {"site": "O3", "mean": -2.05, "tensor": [[-1.37, 0, 0], [0, -2.23, 0.25], [0, 0.04, -2.54]]}, {"site": "O4", "mean": -2.12, "tensor": [[-2.83, -0.25, -0.14], [-0.07, -1.69, -0.43], [-0.06, -0.48, -1.84]]}], "infrared_active_frequencies_cm-1": [84, 93, 113, 160, 162, 180, 193, 203, 234, 240, 251, 256, 307, 311, 321, 374, 374, 427, 449, 460, 481, 517, 537, 577, 615, 649, 676, 680, 730, 750, 798, 908], "permittivity_that_each_adds": [0.04, 0.9, 1.1, 1.65, 0.17, 0.43, 0.08, 0.17, 1.99, 0.32, 0.16, 0.06, 0.14, 0.06, 0.6, 0.28, 0.17, 0.18, 0.33, 0.27, 0.06, 0.1, 0.09, 0.0, 0.4, 0.18, 0.08, 0.15, 0.06, 0.04, 0.03, 0.02], "other_optical_frequencies_cm-1": [58, 75, 114, 115, 128, 152, 155, 163, 183, 190, 196, 228, 234, 240, 257, 270, 280, 288, 312, 321, 328, 367, 399, 400, 405, 426, 429, 444, 481, 496, 506, 574, 589, 589, 602, 604, 644, 664, 719, 728, 785, 795, 929], "highest_polar_longitudinal_frequency_cm-1": 922}, "structure": {"cell": {"a": 6.545, "b": 8.787, "c": 11.465}, "sites": [["Y", "4c", 0, 0.253, 0.25], ["Sb", "4a", 0, 0, 0], ["Sb", "8f", 0, 0.3769, 0.593], ["O", "4c", 0, 0.5472, 0.25], ["O", "8f", 0, 0.1613, 0.6201], ["O", "8f", 0, 0.3932, 0.076], ["O", "16h", 0.194, 0.1161, 0.1031]], "relaxed_in": "r²SCAN", "starting_structure": "a guess, made by putting other elements into another crystal's structure, and relaxing or resizing it with learned potentials"}, "ground_state": {"method": "r²SCAN", "program": "dft", "energy_above_hull_meV_per_atom": 26, "magnetic_order": "none"}, "notes_on_the_results": {"notes": ["Of the 10.3 that the ions add to the mean permittivity, 1.99 comes from the vibration at 234 cm⁻¹ (kinetic energy 71% O and 29% Sb), 1.65 from that at 160 cm⁻¹ (69% Y and 23% Sb) and 1.10 from that at 113 cm⁻¹ (58% Y, 31% Sb and 11% O). The lowest vibration that adds 0.1 or more is at 93 cm⁻¹ (55% Y, 28% O and 17% Sb), and adds 0.90. The polar vibrations' mean frequency, weighted by what each adds and taken over inverse squares, is 173 cm⁻¹.", "The lowest optical vibration's kinetic energy is 72% Sb and 28% O, and the highest one's 95% O.", "The structure's symmetry forbids piezoelectricity.", "The remaining notes are on the crystal's structure and ground state.", "The crystal lies 26 meV per atom above another structure of this formula, one built by analogy with a form of YTa₃O₉, in space group P2_1/m."]}, "run_times": {"this_property": ["r²SCAN DFPT Γ-point phonons, permittivity and Born charges with their ground state (26 atoms, 48 k-points, further k-points of its own for the field's response): 1.8 min on 16 vCPUs (Intel Xeon)."]}}